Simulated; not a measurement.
{"series": "The 180° wall on (21-30), an IDB* with a kink every 2½ cells, whose step moves those kinks, in bulk CdS that is strained across its polar axis", "what_changes": "the biaxial strain", "about": "These values are gathered from the members' own records, and the series may have further members that aren't given here. A pair of members is compared in the methods that have both. The methods disagree on it if two put it in opposite orders, each by more than any stated margin, and it's otherwise too close to tell if one is within that margin. Signs are counted likewise. A percentage is null where the mean size is within the margin. Agreement between methods doesn't show that they're right.", "quantities": [{"quantity": "the wall's energy, in mJ/m²", "methods_and_checks": ["Plane-wave PAW DFT at 0 K in the DFT code. r²SCAN+rVV10, r²SCAN and PBEsol each have their own structures, and the LDA and HSE06 are single points on the first's, scaled to their own lattices. No directly measured wall energy was found to check these against."], "members": [{"member": "−3%", "r²SCAN+rVV10": 169.3, "r²SCAN": 148.2, "PBEsol": 145.4, "LDA": 171.8, "HSE06": 132.9}, {"member": "0%", "r²SCAN+rVV10": 135.4, "r²SCAN": 118.6, "PBEsol": 118.0, "LDA": 140.2, "HSE06": 107.4}, {"member": "+3%", "r²SCAN+rVV10": 101.5, "r²SCAN": 90.0, "PBEsol": 90.2, "LDA": 107.5, "HSE06": 83.1}], "agreement": {"margin": 2.0, "all methods": {"on_each_member's_sign": {"agree": 3, "disagree": 0}, "on_each_pair's_order": {"agree": 3, "disagree": 0}}, "r²SCAN against r²SCAN+rVV10": {"on_each_member's_sign": {"agree": 3, "disagree": 0}, "on_each_pair's_order": {"agree": 3, "disagree": 0}, "mean_difference": -16.5, "mean_absolute_difference_as_percent_of_the_mean_size": 12.2, "mean_absolute_difference_in_changes_between_members_as_percent_of_their_mean_size": 14.2}, "PBEsol against r²SCAN+rVV10": {"on_each_member's_sign": {"agree": 3, "disagree": 0}, "on_each_pair's_order": {"agree": 3, "disagree": 0}, "mean_difference": -17.5, "mean_absolute_difference_as_percent_of_the_mean_size": 12.9, "mean_absolute_difference_in_changes_between_members_as_percent_of_their_mean_size": 18.6}, "LDA against r²SCAN+rVV10": {"on_each_member's_sign": {"agree": 3, "disagree": 0}, "on_each_pair's_order": {"agree": 3, "disagree": 0}, "mean_difference": 4.43, "mean_absolute_difference_as_percent_of_the_mean_size": 3.3, "mean_absolute_difference_in_changes_between_members_as_percent_of_their_mean_size": 5.2}, "HSE06 against r²SCAN+rVV10": {"on_each_member's_sign": {"agree": 3, "disagree": 0}, "on_each_pair's_order": {"agree": 3, "disagree": 0}, "mean_difference": -27.6, "mean_absolute_difference_as_percent_of_the_mean_size": 20.4, "mean_absolute_difference_in_changes_between_members_as_percent_of_their_mean_size": 26.5}}}, {"quantity": "the barrier to one step of the whole wall, in mJ/m²", "methods_and_checks": ["Plane-wave PAW DFT at 0 K in the DFT code. r²SCAN+rVV10, r²SCAN and PBEsol each have their own structures, and the LDA and HSE06 are single points on the first's, scaled to their own lattices. These barriers are for a periodic cell, and none has been checked against a measurement. In AlN eight defects' effects on one changed by 100% of their mean size, on average, in a cell of twice the area."], "members": [{"member": "−3%", "r²SCAN+rVV10": 86.4, "r²SCAN": 84.0, "PBEsol": 90.7, "LDA": 99.5, "HSE06": 83.9}, {"member": "0%", "r²SCAN+rVV10": 62.7, "r²SCAN": 61.8, "PBEsol": 66.7, "LDA": 73.0, "HSE06": 62.6}, {"member": "+3%", "r²SCAN+rVV10": 43.4, "r²SCAN": 44.3, "PBEsol": 47.9, "LDA": 51.8, "HSE06": 46.7}], "agreement": {"margin": 2.0, "all methods": {"on_each_member's_sign": {"agree": 3, "disagree": 0}, "on_each_pair's_order": {"agree": 3, "disagree": 0}}, "r²SCAN against r²SCAN+rVV10": {"on_each_member's_sign": {"agree": 3, "disagree": 0}, "on_each_pair's_order": {"agree": 3, "disagree": 0}, "mean_difference": -0.8, "mean_absolute_difference_as_percent_of_the_mean_size": 2.2, "mean_absolute_difference_in_changes_between_members_as_percent_of_their_mean_size": 7.7}, "PBEsol against r²SCAN+rVV10": {"on_each_member's_sign": {"agree": 3, "disagree": 0}, "on_each_pair's_order": {"agree": 3, "disagree": 0}, "mean_difference": 4.27, "mean_absolute_difference_as_percent_of_the_mean_size": 6.6, "mean_absolute_difference_in_changes_between_members_as_percent_of_their_mean_size": 1.2}, "LDA against r²SCAN+rVV10": {"on_each_member's_sign": {"agree": 3, "disagree": 0}, "on_each_pair's_order": {"agree": 3, "disagree": 0}, "mean_difference": 10.6, "mean_absolute_difference_as_percent_of_the_mean_size": 16.5, "mean_absolute_difference_in_changes_between_members_as_percent_of_their_mean_size": 10.9}, "HSE06 against r²SCAN+rVV10": {"on_each_member's_sign": {"agree": 3, "disagree": 0}, "on_each_pair's_order": {"agree": 3, "disagree": 0}, "mean_difference": 0.233, "mean_absolute_difference_as_percent_of_the_mean_size": 3.1, "mean_absolute_difference_in_changes_between_members_as_percent_of_their_mean_size": 13.5}}}]}